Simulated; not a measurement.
{"material": "amorphous Si₆₅Ta₂₆Al₉ oxynitride with 11% N", "family": "silicate, aluminate and oxynitride glasses", "design": {"Al": 9, "Mg": 0, "Sr": 0, "La": 0, "Y": 0, "Sc": 0, "Ta": 26, "Ti": 0, "nitrogen": 11}, "nominal_atomic_percent": {"Si": 21.84, "Ta": 8.74, "Al": 3.02, "O": 59.1, "N": 7.3}, "method": "One small cell of this glass, which a learned potential quenched from the melt. r²SCAN in the DFT code relaxed the atoms without spin, in a cell whose volume the potential had set, and HSE06 was run on the result. A gap lies between a cell's highest filled and lowest empty levels at Γ, so tail and defect states count. The formation energy is from the elements' crystals and O₂ and N₂ molecules, with no correction. The quench is many orders of magnitude faster than any real melt's, and the glass has no hydrogen or pores, so a deposited film may be denser or lighter. This composition may crystallise, unmix or lose nitrogen when it is really melted.", "check_against_measurements": "None of these values has been checked against measurements.", "atoms_in_the_cell": {"Al": 3, "N": 6, "O": 47, "Si": 17, "Ta": 7}, "shows_crystalline_order": false, "formation_energy_ev_per_atom": -2.7, "r2scan_gap_ev": 2.905, "hse06_gap_ev": 3.913, "relaxation": {"converged": true, "steps": 10, "energy_change_ev": -0.302, "largest_force_left_ev_per_angstrom": 0.035}, "structure_from_the_learned_potential": {"cubic_cell_side_angstrom": 10.629, "positions_angstrom": {"Al": [[0.022, 1.051, 1.284], [8.539, 9.899, 7.604], [2.025, 8.656, 9.988]], "N": [[1.736, 6.349, 4.228], [2.784, 6.612, 7.004], [2.533, 4.527, 2.234], [9.193, 2.184, 1.419], [4.288, 5.43, 10.399], [6.755, 9.294, 2.592]], "O": [[6.985, 6.633, 3.873], [8.87, 4.274, 5.756], [7.332, 0.498, 7.754], [8.13, 3.671, 3.321], [1.109, 8.374, 5.812], [7.477, 1.186, 3.419], [2.449, 9.49, 0.814], [8.064, 9.445, 4.635], [0.09, 4.327, 3.763], [3.537, 9.233, 6.228], [1.346, 8.835, 3.15], [1.751, 0.404, 5.096], [3.435, 7.542, 9.58], [9.891, 7.559, 4.082], [4.429, 6.338, 4.787], [8.769, 6.932, 9.633], [3.279, 3.882, 7.995], [0.32, 1.905, 10.359], [4.129, 2.55, 0.723], [8.51, 2.329, 9.288], [6.1, 7.052, 9.143], [7.623, 5.639, 7.581], [7.002, 3.095, 7.339], [9.878, 10.088, 1.261], [1.366, 0.768, 2.309], [6.538, 2.527, 1.396], [8.808, 7.527, 1.53], [5.218, 8.021, 0.813], [1.871, 9.013, 8.286], [9.517, 9.743, 9.061], [2.901, 4.264, 5.484], [5.318, 0.161, 0.784], [3.492, 10.276, 3.289], [0.423, 7.906, 10.41], [0.359, 5.916, 1.772], [7.866, 8.285, 7.515], [1.324, 2.547, 6.85], [1.268, 5.565, 9.564], [6.285, 4.66, 5.429], [5.623, 0.041, 4.818], [9.604, 4.362, 10.372], [7.306, 9.332, 10.58], [9.873, 2.12, 4.66], [9.833, 0.017, 6.631], [3.766, 1.818, 6.095], [5.926, 1.933, 9.493], [5.375, 4.828, 2.825]], "Si": [[5.758, 5.592, 4.218], [2.162, 9.994, 2.327], [2.864, 3.09, 6.605], [9.548, 2.718, 10.463], [6.109, 9.386, 1.053], [1.222, 5.219, 3.013], [7.441, 4.421, 6.542], [2.955, 5.905, 5.373], [7.848, 2.361, 2.364], [2.309, 8.326, 6.914], [4.894, 7.041, 10.214], [5.502, 1.728, 0.408], [9.395, 3.661, 4.345], [7.586, 7.015, 8.432], [6.943, 10.38, 3.895], [0.857, 7.82, 4.303], [7.192, 1.917, 8.449]], "Ta": [[3.744, 0.104, 5.124], [4.132, 4.322, 1.44], [8.172, 7.961, 3.315], [2.937, 5.597, 8.767], [9.181, 8.931, 0.031], [10.345, 6.068, 0.045], [0.319, 1.23, 5.885]]}}, "structure_relaxed_by_dft": {"cubic_cell_side_angstrom": 10.629, "positions_angstrom": {"Al": [[0.018, 1.069, 1.265], [8.54, 9.97, 7.589], [2.017, 8.669, 9.992]], "N": [[1.765, 6.323, 4.271], [2.763, 6.605, 7.046], [2.536, 4.402, 2.293], [9.12, 2.109, 1.382], [4.223, 5.424, 10.435], [6.829, 9.22, 2.534]], "O": [[7.0, 6.606, 3.856], [8.877, 4.221, 5.755], [7.393, 0.619, 7.732], [8.112, 3.63, 3.324], [1.099, 8.364, 5.826], [7.474, 1.127, 3.399], [2.452, 9.49, 0.826], [8.12, 9.378, 4.563], [0.046, 4.369, 3.716], [3.52, 9.223, 6.227], [1.347, 8.813, 3.161], [1.774, 0.356, 5.092], [3.401, 7.532, 9.551], [9.919, 7.494, 4.064], [4.433, 6.328, 4.824], [8.762, 6.974, 9.575], [3.144, 3.877, 8.031], [0.344, 1.982, 10.39], [4.104, 2.502, 0.712], [8.569, 2.478, 9.263], [6.072, 7.009, 9.133], [7.633, 5.739, 7.476], [6.955, 3.191, 7.385], [9.872, 10.09, 1.22], [1.335, 0.749, 2.313], [6.469, 2.571, 1.459], [8.899, 7.389, 1.468], [5.188, 8.042, 0.773], [1.842, 9.049, 8.287], [9.54, 9.922, 9.052], [2.927, 4.247, 5.525], [5.389, 0.158, 0.801], [3.484, 10.272, 3.299], [0.404, 7.952, 10.411], [0.533, 5.998, 1.788], [7.807, 8.385, 7.562], [1.292, 2.498, 6.797], [1.178, 5.618, 9.592], [6.293, 4.645, 5.4], [5.655, 10.551, 4.802], [9.635, 4.421, 10.604], [7.327, 9.288, 10.532], [9.919, 2.111, 4.572], [9.852, 10.624, 6.577], [3.744, 1.789, 6.127], [5.995, 1.952, 9.538], [5.348, 4.859, 2.822]], "Si": [[5.752, 5.595, 4.218], [2.141, 9.992, 2.341], [2.835, 3.057, 6.626], [9.562, 2.76, 10.503], [6.143, 9.358, 1.006], [1.263, 5.208, 3.042], [7.447, 4.453, 6.524], [2.972, 5.884, 5.433], [7.813, 2.329, 2.363], [2.292, 8.32, 6.938], [4.852, 7.029, 10.198], [5.51, 1.729, 0.425], [9.386, 3.644, 4.325], [7.559, 7.059, 8.411], [6.968, 10.302, 3.848], [0.876, 7.797, 4.32], [7.235, 2.014, 8.471]], "Ta": [[3.783, 0.078, 5.124], [4.129, 4.264, 1.462], [8.226, 7.884, 3.262], [2.842, 5.568, 8.852], [9.216, 8.997, 10.559], [10.226, 6.172, 0.194], [0.334, 1.191, 5.81]]}}, "run_times": ["a learned potential's quench at 7 K/ps in LAMMPS, 4 melts to a run, 4 runs (399 atoms): 3,049 to 4,676 s each on 4 vCPUs (Intel Xeon).", "a learned potential's quench of 6 small cells in LAMMPS (80 atoms): 223 s on 4 vCPUs (Intel Xeon).", "r²SCAN relaxation, 6 runs (78 to 83 atoms): 26 to 113 s each on 16 vCPUs (AMD EPYC, Intel Xeon).", "r²SCAN single point, 6 runs (78 to 83 atoms): 5 to 20 s each on 16 vCPUs (AMD EPYC, Intel Xeon).", "HSE06 single point, 6 runs (78 to 83 atoms): 13 to 28 s each on 16 vCPUs (AMD EPYC)."]}